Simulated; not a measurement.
{"formula": "GdYO3", "space_group": "Pnma", "property": "refractive index and optical absorption", "method": {"name": "r²SCAN by independent particles, moved to HSE06's gap, without excitons, local fields, phonons or spin–orbit coupling", "program": "dft", "known_error": "We have no test on magnets, and in our tests on 54 other crystals with direct gaps over 1.2 eV, it missed the refractive index measured below the gap by 3% on average."}, "notes": ["In a magnet one shift for all transitions is crude, and those within an ion's own shell, which colour many such crystals, are missing. r²SCAN misplaces the f levels of Gd, so the transitions from or to them are unreliable.", "The remaining notes are on the crystal's structure and ground state.", "The gap in r²SCAN is typically 20 to 30% too narrow, by our tests.", "r²SCAN can choose the wrong magnetic order, or give one to a crystal that really has none."], "caution": "The crystal's structure or ground state is in some doubt; see the notes after the results.", "structure": {"cell": {"a": 5.936, "b": 8.649, "c": 5.686}, "sites": [["Y", "4c", 0.0511, 0.25, 0.4764], ["Gd", "4a", 0, 0, 0], ["O", "4c", 0.4067, 0.25, 0.6604], ["O", "8d", 0.1904, 0.588, 0.6875]], "relaxed_in": "r²SCAN", "starting_structure": "a guess, made by putting other elements into a known structure and scaling its cell"}, "values": {"refractive_index_at_long_wavelengths": 1.99, "electronic_permittivity": 3.95, "refractive_index_at_589_nm": 2.02, "refractive_index_at_589_nm_by_polarisation": {"along a": 2.04, "along b": 1.99, "along c": 2.04}, "birefringence_at_long_wavelengths": 0.051, "birefringence_at_589_nm": 0.053, "abbe_number": 40, "onset_of_direct_absorption_at_1_per_μm_eV": 5.96, "onset_above_band_gap_eV": 0.25, "onset_of_direct_absorption_at_10_per_μm_eV": 6.28, "direct_absorption_at_589_nm_per_μm": 0, "efficiency_of_an_ideal_solar_cell_0.5_μm_thick_by_direct_absorption_percent": 0.0}, "ground_state": {"method": "r²SCAN", "program": "dft", "energy_above_hull_meV_per_atom": 132, "magnetic_order": "antiferromagnetic"}, "notes_on_the_results": {"notes": ["Every transition is moved up by 1.00 eV, which makes the least direct gap 5.71 eV, as in HSE06. That is also its band gap.", "The transition across r²SCAN's least direct gap, at Γ, is weak: its Kane energy 2|p|²/m is 0.71 eV, as a mean over polarisations (0.00 along a, 2.1 along b and 0.00 along c). The first transition at that point whose mean Kane energy is 1 eV or more lies 0.24 eV higher.", "Some polarisation reaches 1 per μm at 5.80 eV, and at 6.03 eV all of them do, a spread of 0.24 eV. By axis, it is first reached at 6.03 eV along a, 5.80 eV along b and 5.98 eV along c.", "Up to 13 eV, the mean ε₂, smoothed, has a peak of 6.3 at 8.2 eV.", "The onsets share the error of HSE06's gap. In our tests on crystals other than halides to which it gave 4 to 6 eV, HSE06 missed 14 measured band gaps by 0.4 eV on average, nearly always too narrow, and 28 edges of absorption by as much, either way.", "The remaining notes are on the crystal's structure and ground state.", "Another structure of this formula, one built by analogy with a form of GdErO₃, in space group C2, lies 128 meV per atom below the crystal."]}, "run_times": {"this_property": ["HSE06 single point with band energies (20 atoms, 24 k-points, bands at 4 k-points, spin-polarised): 59 s on 16 vCPUs (AMD EPYC).", "r²SCAN single point with independent-particle optics, 2 runs (20 atoms, 150 k-points, spin-polarised): 78 s (1 k-point for the optics, 107 empty bands) and 14 min (130 empty bands) on 16 vCPUs (AMD EPYC).", "Together these used 4.4 vCPU-hours."]}}